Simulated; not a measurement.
{"material": "amorphous Si₁₆Te₅₇.₁Se₂₆.₉", "family": "chalcogenide glasses", "design": {"Ge": 0, "As": 0, "Sb": 0, "Si": 16, "Ga": 0, "chalcogens": {"Te": 68, "Se": 32}}, "nominal_atomic_percent": {"Si": 16, "Te": 57.12, "Se": 26.88}, "method": "One small cell of this glass, which a learned potential quenched from the melt. r²SCAN-D3 in the DFT code relaxed the atoms without spin, in a cell whose volume the potential had set, and HSE06 was run on the result. A gap lies between a cell's highest filled and lowest empty levels at Γ. The gap without tail states leaves about four orbitals per hundred atoms out of each band. The formation energy is from the elements' crystals, with no correction. The quench is many orders of magnitude faster than any real melt's, and the glass has no hydrogen or pores, so a deposited film may be denser or lighter. This composition may crystallise or unmix when it is really melted. In tests r²SCAN-D3 lowered the potential's resting cells by 20 to 75 meV/atom, so the potential's structures are approximate.", "check_against_measurements": "None of these values has been checked against measurements.", "atoms_in_the_cell": {"Se": 22, "Si": 13, "Te": 47}, "shows_crystalline_order": false, "formation_energy_ev_per_atom": -0.063, "r2scan_gap_ev": 0.687, "r2scan_gap_without_tail_states_ev": 1.277, "hse06_gap_ev": 1.059, "hse06_gap_without_tail_states_ev": 1.705, "relaxation": {"converged": true, "steps": 24, "energy_change_ev": -3.055, "largest_force_left_ev_per_angstrom": 0.043}, "structure_from_the_learned_potential": {"cubic_cell_side_angstrom": 14.262, "positions_angstrom": {"Se": [[3.219, 7.109, 8.858], [1.726, 9.05, 5.881], [0.252, 11.952, 13.747], [0.121, 5.891, 6.938], [3.528, 3.017, 0.034], [0.167, 9.443, 2.42], [7.068, 11.293, 3.59], [7.63, 2.939, 13.123], [6.435, 6.23, 0.424], [2.094, 3.137, 5.256], [0.198, 8.791, 9.354], [12.961, 11.663, 10.876], [2.933, 7.097, 0.023], [13.052, 12.675, 2.883], [5.235, 5.327, 11.546], [3.47, 6.372, 5.119], [13.076, 1.407, 9.794], [9.031, 6.074, 11.882], [0.363, 5.836, 3.183], [9.419, 3.516, 3.999], [10.909, 1.493, 6.754], [5.654, 3.576, 3.855]], "Si": [[12.729, 4.54, 3.176], [12.557, 10.96, 13.021], [1.327, 7.712, 7.691], [10.741, 1.727, 4.508], [7.166, 5.152, 12.81], [4.12, 4.195, 5.43], [13.033, 10.588, 3.833], [2.183, 2.016, 12.74], [14.001, 3.08, 10.982], [1.43, 5.317, 5.144], [0.427, 11.593, 1.725], [4.886, 6.923, 13.149], [2.005, 8.043, 10.554]], "Te": [[14.039, 2.411, 13.425], [4.051, 10.902, 0.837], [2.644, 12.518, 2.534], [6.665, 12.759, 11.899], [8.204, 13.269, 7.998], [11.856, 4.987, 0.824], [10.508, 2.304, 10.361], [10.813, 7.966, 7.477], [5.039, 0.558, 11.044], [6.988, 7.231, 7.225], [10.179, 8.836, 10.019], [0.455, 0.2, 6.348], [1.307, 13.777, 8.864], [10.348, 14.061, 12.491], [4.352, 12.67, 6.02], [12.161, 13.42, 6.605], [10.833, 4.699, 8.91], [9.627, 8.145, 13.527], [1.251, 6.442, 12.384], [6.594, 11.982, 1.134], [5.595, 9.103, 12.073], [8.455, 0.874, 1.586], [9.841, 6.662, 1.657], [10.026, 10.348, 6.24], [13.939, 10.656, 6.201], [4.925, 3.721, 7.791], [13.057, 2.046, 3.467], [2.205, 3.119, 10.471], [11.039, 5.297, 4.909], [7.553, 4.567, 7.56], [10.736, 9.572, 3.706], [12.954, 5.356, 10.649], [4.888, 1.129, 3.477], [10.894, 1.434, 0.367], [7.594, 2.439, 10.602], [10.658, 11.556, 9.729], [4.985, 0.984, 0.709], [10.354, 11.691, 14.003], [12.495, 8.468, 13.238], [7.552, 7.351, 4.531], [3.353, 11.922, 8.459], [3.051, 10.098, 11.587], [6.823, 11.39, 9.469], [9.507, 13.88, 3.785], [6.133, 0.382, 6.762], [2.71, 13.836, 12.347], [5.61, 9.219, 3.985]]}}, "structure_relaxed_by_dft": {"cubic_cell_side_angstrom": 14.262, "positions_angstrom": {"Se": [[3.598, 7.084, 8.649], [1.944, 8.785, 5.581], [0.217, 11.457, 13.438], [0.404, 5.746, 7.177], [3.553, 2.83, 0.196], [0.012, 9.358, 2.358], [6.845, 11.815, 3.871], [7.229, 2.958, 13.228], [6.427, 6.312, 0.748], [1.999, 2.918, 5.317], [0.688, 8.93, 9.198], [12.315, 11.326, 10.705], [2.866, 7.617, 0.047], [13.203, 12.687, 2.66], [5.101, 5.596, 11.823], [3.505, 6.097, 4.91], [12.989, 1.629, 9.669], [9.016, 5.946, 12.229], [0.341, 5.763, 3.291], [9.374, 3.371, 3.553], [10.842, 2.03, 6.745], [5.472, 3.428, 3.507]], "Si": [[12.678, 4.556, 3.237], [12.352, 10.735, 12.901], [1.665, 7.674, 7.524], [10.765, 1.831, 4.483], [7.017, 5.201, 13.067], [4.061, 3.892, 5.23], [13.27, 10.738, 3.906], [2.225, 2.009, 12.824], [14.053, 3.041, 11.001], [1.434, 5.155, 5.207], [0.407, 11.418, 1.47], [4.934, 7.14, 13.475], [2.534, 8.208, 10.328]], "Te": [[14.071, 2.364, 13.459], [4.244, 10.806, 0.708], [2.529, 12.511, 2.144], [6.822, 12.709, 11.095], [7.836, 12.558, 6.922], [11.786, 5.03, 0.906], [10.263, 2.285, 10.335], [11.783, 8.084, 7.629], [5.007, 0.493, 10.971], [7.698, 7.228, 6.923], [10.052, 7.9, 9.775], [14.104, 14.01, 6.589], [0.953, 13.784, 9.291], [9.897, 13.799, 12.788], [3.842, 13.704, 6.214], [11.375, 13.761, 6.952], [10.956, 4.724, 9.14], [9.584, 8.063, 13.826], [1.482, 6.912, 12.263], [6.549, 12.151, 1.171], [6.045, 9.224, 12.595], [8.541, 1.012, 1.925], [10.013, 6.793, 2.095], [10.456, 10.349, 6.742], [0.501, 11.034, 5.974], [4.979, 3.664, 7.575], [13.105, 2.108, 3.479], [2.296, 3.265, 10.62], [10.862, 5.294, 4.854], [7.541, 4.519, 6.92], [10.919, 9.818, 4.09], [12.914, 5.329, 10.963], [5.443, 0.859, 3.414], [10.844, 1.31, 0.342], [7.515, 3.069, 10.676], [9.87, 10.716, 10.181], [5.014, 0.681, 0.596], [10.376, 11.497, 0.009], [12.305, 8.232, 13.25], [6.977, 7.728, 4.262], [2.986, 12.152, 8.351], [3.819, 10.192, 11.208], [6.475, 11.086, 8.85], [9.867, 13.815, 3.973], [6.204, 0.593, 7.033], [2.631, 13.815, 12.187], [5.33, 9.918, 4.509]]}}, "run_times": ["a learned potential's quench at 0.5 K/ps in LAMMPS, 4 melts to a run, 4 runs (399 to 401 atoms): 5,799 to 6,095 s each on 4 vCPUs (AMD EPYC).", "a learned potential's quench of 6 small cells in LAMMPS (81 atoms): 254 s on 4 vCPUs (AMD EPYC).", "r²SCAN-D3 relaxation, 6 runs (79 to 82 atoms): 278 to 534 s each on 16 vCPUs (AMD EPYC).", "r²SCAN-D3 single point, 6 runs (79 to 82 atoms): 10 to 19 s each on 16 vCPUs (AMD EPYC).", "HSE06 single point, 6 runs (79 to 82 atoms): 35 to 66 s each on 16 vCPUs (AMD EPYC)."]}